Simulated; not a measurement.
{"formula": "Ba2MgAg", "space_group": "Cmcm", "property": "Bader charges", "method": {"name": "r²SCAN, with Bader's analysis of the density", "program": "our DFT code", "known_error": "In our tests on over 100 crystals, our DFT code's and VASP's mean charges of an element differed by 0.01 e in the median, and by about 0.3 e at most, in perchlorates, where our DFT code's match a calculation with all the electrons."}, "notes": ["A Bader charge is not an oxidation state: in a salt it's usually smaller, and in an alloy it also counts how the atoms share the space.", "Our own script averages the atoms' charges, and gives any maximum of the density on a bond between two like atoms of a non-metal or metalloid to those atoms.", "Electrons between the atoms, as in an electride, count as an atom's unless the density has a maximum there."], "values": {"mean_charges_e": {"Ba": 0.93, "Mg": 0.07, "Ag": -1.93}, "mean_basin_volumes_Å3": {"Ba": 35.2, "Mg": 29.3, "Ag": 47.5}}, "structure": {"cell": {"a": 10.569, "b": 8.36, "c": 6.658}, "sites": [["Ba", "8g", 0.179, 0.358, 0.25], ["Mg", "4a", 0, 0, 0], ["Ag", "4c", 0, 0.72, 0.25]], "relaxed_in": "r²SCAN", "starting_structure": "a guess, made by putting other elements into another crystal's structure, and relaxing or resizing it with learned potentials"}, "ground_state": {"method": "r²SCAN", "program": "our DFT code", "energy_above_hull_meV_per_atom": 41, "magnetic_order": "none"}, "run_times": {"this_property": ["Our DFT code, r²SCAN single point with Bader charges (8 atoms, 288 k-points): 24 s on 4 vCPUs (AMD EPYC)."]}}